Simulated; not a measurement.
{"material": "perovskite CaTiO₃ with 1 La for Ca and 1 Sc for Ti in 8 formula units, with its cations in a quasi-random order, stress-free", "wanted": "its energy against competing phases", "series": ["perovskite ATiO₃ with 1 La for A and 1 Sc for Ti in 8 formula units, with its cations in a quasi-random order, stress-free: A changes", "perovskite CaTiO₃ with 1 La for Ca and 1 M for Ti in 8 formula units, with its cations in a quasi-random order, stress-free: M changes", "perovskite CaTiO₃ with 1 La for Ca in 8 formula units, made neutral, with its cations in a quasi-random order, stress-free: what makes it neutral changes", "perovskite CaTiO₃ with n times 1 La for Ca and 1 Sc for Ti, with its cations in a quasi-random order, stress-free: the share changes", "perovskite CaTiO₃ with 1 M for Ca and 1 Sc for Ti in 8 formula units, with its cations in a quasi-random order, stress-free: M changes"], "method": "Plane-wave PAW DFT in VASP 6.6.1 (a patched build, r10), at 0 K and without spin, in a neutral periodic cell, Ca₇LaTi₇ScO₂₄. It has a cutoff of 600 eV, mostly the GW potentials, a correction for Pulay stress, and 8 k-points, moved a quarter of a step off Γ. Its cations' order is the one in that cell whose pair correlations are nearest to a random alloy's. The learned potential PET-MAD searched for distortions from 34 shaken starts, and PBEsol relaxed its lowest 3 minima and went on from the lowest. Each functional relaxed the atoms and the lattice itself, and went on downhill wherever a vibration at Γ was unstable, alone or with a strain, whose stiffness was taken from the learned potential. So only distortions with this cell's period were tried. Each other phase has its own search and relaxations, in a cell and on a k-mesh of its own. HSE06's energies are for the r²SCAN+rVV10 structures, as PBEsol's on a fine k-mesh plus the hybrid's change from it on a coarse one.", "definitions": "A formula unit is that of the undoped host, CaTiO₃, with its share of any added or missing atoms. Energies have no zero-point or thermal part, and no surfaces. A cell's framework is the bonds of the cations on Ti's sites, up to 1.3 times each one's mean length. The cell counts as its phase while it keeps most of the ideal framework's bonds, gains few others, and keeps roughly its shape, so it may be tilted, distorted, or rebuilt around a dopant. Coordinations are Hoppe's effective ones. Other compounds of these elements, which weren't tried, may lie lower.", "known_errors": ["These energies have no check against measurements for such oxides.", "In four cases, finer k-meshes moved these energies by up to 1.5 meV per formula unit (6% of that difference), and HSE06's by up to 4 meV (1% of that one).", "A doped cell is one arrangement, and not an average over them. So the arrangement, and the cell's shape, can decide the sign of a change, and of a trend with the share.", "The learned potential slightly favours polar forms. Of the first 135 cells that were searched again from another seed, two ended lower, by 1 and 4 meV per formula unit. "], "a_formula_unit_could_split_into": {"perovskite CaTiO₃": 0.875, "perovskite LaScO₃": 0.125}, "its energy over the compounds into which it could split, in meV per formula unit": {"r²SCAN+rVV10": 30.5, "PBEsol": 23.7, "LDA": 30.4, "HSE06": 21.1, "methods_agree_on_the_sign": "yes"}, "each_phase_in_r²SCAN+rVV10": {"perovskite": {"space_group": "P1", "a_b_c_A": [3.846, 3.835, 3.848], "volume_per_formula_unit_A3": 56.76, "mean_bond_A_and_coordination": {"Ca": [2.472, 7.5], "La": [2.528, 8.2], "Ti": [1.954, 5.9], "Sc": [2.063, 6.0]}, "framework's_bonds": {"ideal": 48, "lost": 0, "new": 0}, "largest_shift_from_an_ideal_site_A": 0.52, "HSE06_gap_eV": 3.88}, "perovskite CaTiO₃": {"space_group": "Pnma", "a_b_c_A": [3.813, 3.813, 3.802], "volume_per_formula_unit_A3": 55.25, "mean_bond_A_and_coordination": {"Ca": [2.462, 7.7], "Ti": [1.953, 6.0]}, "framework's_bonds": {"ideal": 24, "lost": 0, "new": 0}, "largest_shift_from_an_ideal_site_A": 0.44, "HSE06_gap_eV": 3.97}, "perovskite LaScO₃": {"space_group": "Pnma", "a_b_c_A": [4.045, 4.045, 4.036], "volume_per_formula_unit_A3": 66.01, "mean_bond_A_and_coordination": {"La": [2.518, 6.6], "Sc": [2.098, 6.0]}, "framework's_bonds": {"ideal": 24, "lost": 0, "new": 0}, "largest_shift_from_an_ideal_site_A": 0.58, "HSE06_gap_eV": 5.87}}, "run_times": ["a search with the learned potential PET-MAD, 3 runs (20 to 40 atoms): 70 to 296 s each on 16 vCPUs (AMD EPYC).", "PBEsol relaxation in VASP, 4 runs (40 atoms): 452 to 1,020 s each on 32 vCPUs (AMD EPYC, Intel Xeon).", "PBEsol forces on displaced atoms in VASP, 13 runs (40 atoms): 1,709 to 3,806 s each on 32 vCPUs (AMD EPYC).", "r²SCAN+rVV10 relaxation in VASP (40 atoms): 1,284 s on 32 vCPUs (AMD EPYC).", "PBEsol permittivity and Born charges by perturbation theory in VASP, 2 runs (40 atoms): 2,615 to 2,919 s each on 32 vCPUs (AMD EPYC).", "r²SCAN+rVV10 forces on displaced atoms in VASP, 8 runs (40 atoms): 839 to 1,441 s each on 32 vCPUs (AMD EPYC, Intel Xeon).", "r²SCAN+rVV10 relaxation under constant forces in VASP, 6 runs (40 atoms): 1,183 to 2,268 s each on 32 vCPUs (AMD EPYC, Intel Xeon).", "r²SCAN+rVV10 levels on a fine mesh in VASP (40 atoms): 935 s on 32 vCPUs (Intel Xeon).", "PBEsol relaxation under constant forces in VASP, 2 runs (40 atoms): 563 to 1,256 s each on 32 vCPUs (AMD EPYC, Intel Xeon).", "PBEsol levels on a fine mesh in VASP, 2 runs (40 atoms): 334 to 732 s each on 32 vCPUs (AMD EPYC, Intel Xeon).", "LDA relaxation in VASP (40 atoms): 709 s on 32 vCPUs (AMD EPYC).", "LDA forces on displaced atoms in VASP, 4 runs (40 atoms): 1,080 to 2,202 s each on 32 vCPUs (AMD EPYC).", "LDA permittivity and Born charges by perturbation theory in VASP (40 atoms): 2,732 s on 32 vCPUs (AMD EPYC).", "LDA relaxation under constant forces in VASP, 2 runs (40 atoms): 610 to 817 s each on 32 vCPUs (AMD EPYC).", "LDA levels on a fine mesh in VASP (40 atoms): 613 s on 32 vCPUs (AMD EPYC).", "HSE06 single point in VASP, 3 runs (20 to 40 atoms): 379 to 1,375 s each on 32 vCPUs (AMD EPYC).", "dielectric-dependent hybrid single point in VASP (40 atoms): 913 s on 32 vCPUs (AMD EPYC).", "PBEsol relaxation in VASP, 4 runs (20 atoms): 103 to 726 s each on 16 vCPUs (AMD EPYC, Intel Xeon).", "PBEsol forces on displaced atoms in VASP, 4 runs (20 atoms): 582 to 1,097 s each on 16 vCPUs (AMD EPYC).", "r²SCAN+rVV10 relaxation in VASP, 2 runs (20 atoms): 630 to 643 s each on 16 vCPUs (AMD EPYC, Intel Xeon).", "PBEsol permittivity and Born charges by perturbation theory in VASP, 2 runs (20 atoms): 872 to 2,696 s each on 16 vCPUs (AMD EPYC).", "r²SCAN+rVV10 forces on displaced atoms in VASP, 5 runs (20 atoms): 498 to 1,093 s each on 16 vCPUs (AMD EPYC, Intel Xeon).", "LDA relaxation in VASP, 2 runs (20 atoms): 141 to 294 s each on 16 vCPUs (AMD EPYC).", "LDA forces on displaced atoms in VASP, 3 runs (20 atoms): 151 to 623 s each on 16 vCPUs (AMD EPYC).", "PBEsol levels on a fine mesh in VASP, 2 runs (20 atoms): 107 to 169 s each on 16 vCPUs (AMD EPYC, Intel Xeon)."]}